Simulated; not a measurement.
{"property": "nucleation of a metal on a surface: a small cluster, flat against heaped", "metal": "Re", "atoms": 2, "substrate": "bare cubic TaN(100), distorted", "series": ["Re clusters on bare cubic TaN(100), distorted, by the number of atoms", "Clusters of 2 atoms on bare cubic TaN(100), distorted, by the metal", "Clusters of 2 Re atoms, by the substrate"], "slab": "The slab was cut from the bulk crystal, with 3 atomic layers. The lowest is held at the bulk's places. Its cell has 96 atoms. Real cubic TaN has vacancies. This perfect, thin slab distorts, which in r²SCAN+rVV10 lifts one top N in four and lowers the energy by about 0.17 eV for each top Ta. That pattern is this cell's, not a measured one, and another functional or an adsorbate can change it. ", "method": "Plane-wave PAW DFT, with a dipole correction, a 3×3 k-mesh and 0.15 eV of Gaussian smearing, from which the energies are extrapolated to none. PBEsol (cutoff 510 eV) chose the structures. r²SCAN+rVV10 (510 eV) and RPBE (510 eV) relaxed those again wherever they give a value, with no wider search. All are on r²SCAN+rVV10's lattice. In the DFT code each final energy had a search for lower electronic states with collinear spins, which doesn't try every magnetic order. There is no spin–orbit, zero-point or thermal term, and no vibrations were calculated. The free atom is in each method's lowest state, which needn't be the real atom's.", "search": "The learned potentials PET-MAD-S v1.6.0 and PET-OMat-S v1.0.0 (with D3) and a third one relaxed 350 random, grown and altered starts, and any that split or came within 4.3 Å of its periodic image was dropped. PBEsol at 450 eV on a 2×2 k-mesh shifted off Γ began to relax 12 of their low structures, and went on with 5, of which 3 had the full settings. A potential also chose some of the relaxations' steps, but every structure here ends on DFT's own forces (at most 0.06 eV/Å, or 0.08 in the other relaxed methods).", "definitions": "A cluster is heaped if an atom sits on top of others, or stands over 1.2 Å above one and clearly further from the slab, so an upright one counts. Any other is called flat, and can be tilted, puckered or even three-dimensional. Either may be a saddle. One under which a bond of the slab has parted counts apart, as reacted. Reactions, alloying and defects weren't searched for. But for their difference, the energies are of the lower of flat and heaped, and a positive binding is a gain.", "known_errors": "This method missed our own marks against measurements. In r²SCAN+rVV10, dimers' binding on metals had a median error of 47% (0.09 eV; always guessing the measured median gives 34%), too strong in 6 of 14, with the right sign in 10 of 11 changes over 0.1 eV. Lone atoms' binding, nearly all on metals, had a median error of 26% (0.53 eV; always guessing the measured median gives 15%), too strong in 21 of 26, with the right sign in 48 of 62 changes over 0.1 eV. Whether the flat cluster of six is the lower gave the observed wetting in 50 of 59 pairs, and wrongly said 'wets' in 9 and 'does not wet' in 0, while guessing that metals alone are wetted gets 50. No nitride, silica or passivated face was among these. A search of twice the effort from another seed, on 25 random pairs of this sort, ended over 0.1 eV lower for 8 of 129 structures and as much higher for 1 (by at most 1.2 eV, or 11% of that one's binding against free atoms). It found 6 forms that the first hadn't, and missed 3. With a denser mesh (and a metal one layer thicker) or a wider sheet, the binding per atom of 12 clusters of four against free atoms moved by at most 0.09 eV (2%). Heaped less flat moved by at most 0.11 eV (10% of its mean size), but for one case whose new search missed the lowest heap, by 2.0 eV.", "doubts": ["Some of these results are doubtful; see the notes after them."], "energies_eV": {"heaped less flat, for the whole cluster (positive if flat is lower)": {"PBEsol": 3.39, "r²SCAN+rVV10": 3.02, "RPBE": 2.23}, "binding per atom, against lone adatoms": {"PBEsol": 0.82, "r²SCAN+rVV10": 0.71, "RPBE": 0.68}, "binding of the last atom, against a lone adatom": {"PBEsol": 1.64, "r²SCAN+rVV10": 1.43, "RPBE": 1.37}, "energy per atom over the bulk metal": {"PBEsol": 2.98, "r²SCAN+rVV10": 3.0, "RPBE": 2.85}, "binding per atom, against free atoms": {"PBEsol": 5.81, "r²SCAN+rVV10": 4.96, "RPBE": 4.19}}, "agreement_on_the_sign": {"heaped less flat, for the whole cluster (positive if flat is lower)": "all 3 methods agree", "binding per atom, against lone adatoms": "all 3 methods agree"}, "reacted_over_the_lowest_intact_in_PBEsol_eV": -1.07, "structures_in_PBEsol": {"surface_cell_ang": [[12.41, 0.0], [0.0, 12.41]], "flat": {"shape": "a line", "raised_atoms": 0, "distances_between_neighbours_ang": [2.42], "each_atom's_nearest_in_the_slab_ang": ["N 1.92", "N 1.93"], "heights_over_the_clean_slab's_highest_atom_but_H_ang": [1.45, 1.46], "largest_move_of_a_slab_atom_but_H_ang": 0.44, "bader_charge_e": -0.41, "atoms'_Hirshfeld_moments_muB": [0.0, 0.0], "moment_of_the_cell_muB": 0.0, "work_function_eV": 3.71, "binding_within_the_cluster_lifted_off_and_frozen_eV": 3.14, "binding_of_that_frozen_cluster_to_the_slab_eV": 8.47, "distance_to_its_periodic_image_ang": 10.0, "atoms_from_its_middle_ang": ["Re -1.21 0.00 0.00", "Re 1.21 0.00 0.00"], "nearest_slab_atoms_ang": ["N -1.53 0.00 -1.90", "N 1.56 0.00 -1.89", "Ta 0.03 -1.72 -1.63", "Ta 0.03 1.72 -1.63", "Ta 3.13 -1.62 -1.79", "Ta 3.13 1.62 -1.79", "Ta -3.15 1.62 -1.79", "Ta -3.15 -1.62 -1.79"]}, "heaped": {"shape": "a line", "raised_atoms": 1, "distances_between_neighbours_ang": [2.18], "each_atom's_nearest_in_the_slab_ang": ["N 4.02", "N 2.17, N 2.17"], "heights_over_the_clean_slab's_highest_atom_but_H_ang": [3.61, 1.43], "largest_move_of_a_slab_atom_but_H_ang": 0.38, "bader_charge_e": 0.01, "atoms'_Hirshfeld_moments_muB": [2.3, -0.4], "moment_of_the_cell_muB": 2.1, "work_function_eV": 3.65, "binding_within_the_cluster_lifted_off_and_frozen_eV": 4.26, "binding_of_that_frozen_cluster_to_the_slab_eV": 3.97, "distance_to_its_periodic_image_ang": 12.4, "atoms_from_its_middle_ang": ["Re -0.03 0.00 1.09", "Re 0.03 0.00 -1.09"], "nearest_slab_atoms_ang": ["N 0.01 1.52 -2.63", "N 0.05 -1.53 -2.63", "Ta -1.82 0.02 -2.90", "Ta 1.88 -0.03 -2.90"]}, "reacted": {"shape": "a line", "distances_between_neighbours_ang": [2.43], "each_atom's_nearest_in_the_slab_ang": ["N 1.91", "N 1.91"], "heights_over_the_clean_slab's_highest_atom_but_H_ang": [1.44, 1.44], "slab_bonds_parted": {"N–Ta": 3}, "largest_move_of_a_slab_atom_but_H_ang": 1.71, "bader_charge_e": -0.33, "atoms'_Hirshfeld_moments_muB": [0.0, 0.0], "moment_of_the_cell_muB": 0.0, "work_function_eV": 3.78, "distance_to_its_periodic_image_ang": 10.0, "atoms_from_its_middle_ang": ["Re -1.22 0.01 0.00", "Re 1.22 -0.01 0.00"], "nearest_slab_atoms_ang": ["N -3.11 0.00 -0.24", "N 1.39 0.00 -1.90", "Ta -0.28 1.61 -1.69", "Ta -0.28 -1.61 -1.69", "Ta 2.91 -1.67 -1.77", "Ta 2.91 1.67 -1.77", "Ta -3.31 1.46 -1.67", "Ta -3.31 -1.46 -1.66"]}}, "lone_adatom": {"binding_against_the_free_atom_eV": {"PBEsol": 4.99, "r²SCAN+rVV10": 4.25, "RPBE": 3.51}, "in_PBEsol": {"each_atom's_nearest_in_the_slab_ang": ["N 1.94"], "heights_over_the_clean_slab's_highest_atom_but_H_ang": [1.4], "largest_move_of_a_slab_atom_but_H_ang": 0.48, "bader_charge_e": -0.36, "atoms'_Hirshfeld_moments_muB": [0.0], "moment_of_the_cell_muB": 0.0, "work_function_eV": 3.44}}, "free_atom's_unpaired_electrons": {"PBEsol": 5.0, "r²SCAN+rVV10": 5.0, "RPBE": 5.0}, "bulk_metal_cohesive_energy_eV": {"PBEsol": 8.79, "r²SCAN+rVV10": 7.96, "RPBE": 7.05}, "clean_slab_in_PBEsol": {"work_function_eV": 3.39}, "notes_on_the_results": {"doubts": ["With 1 and 2 Re a reacted structure lies lower in PBEsol, so the intact ones that the energies use are only metastable.", "The clean slab is magnetic in r²SCAN+rVV10, which may be an artefact, and the energies there include whatever of that magnetism the metal quenches."]}, "run_times": ["relaxations with a learned potential, and not DFT, 5 runs (97 to 98 atoms): 1 to 15 s each on one shared H100.", "search for a cluster's structures on the learned potential PET-MAD-S v1.6.0, 2 runs (97 to 98 atoms): 170 to 701 s each on 8 vCPUs (AMD EPYC, Intel Xeon).", "search for a cluster's structures on the learned potential PET-OMat-S v1.0.0, 2 runs (97 to 98 atoms): 238 to 521 s each on 8 vCPUs (AMD EPYC).", "PBEsol points of a first look at a cluster, in the DFT code, 11 runs (97 to 98 atoms): 150 to 635 s each on 16 vCPUs (AMD EPYC, AMD EPYC 9755, Intel Xeon).", "PBEsol points of a first look at a cluster (first steps chosen on PET-MAD-S v1.6.0, corrected to them), in the DFT code, 6 runs (97 to 98 atoms): 227 to 651 s each on 16 vCPUs (AMD EPYC, AMD EPYC 9755, Intel Xeon 6975P-C).", "PBEsol points of a first look at a cluster (first steps chosen on PET-OMat-S v1.0.0, corrected to them), in the DFT code, 7 runs (97 to 98 atoms): 167 to 758 s each on 16 vCPUs (AMD EPYC, AMD EPYC 9755, Intel Xeon, Intel Xeon 6975P-C).", "PBEsol points that relax a cluster (first steps chosen on PET-OMat-S v1.0.0, corrected to them), in the DFT code, 3 runs (97 to 98 atoms): 115 to 314 s each on 8 vCPUs (AMD EPYC, AMD EPYC 9755).", "PBEsol points that relax a cluster, in the DFT code (98 atoms): 1,101 s on 16 vCPUs (Intel Xeon).", "PBEsol points that relax a cluster (first steps chosen on PET-MAD-S v1.6.0, corrected to them), in the DFT code, 2 runs (97 to 98 atoms): 452 to 703 s each on 8 vCPUs (AMD EPYC, AMD EPYC 9755).", "PBEsol points that relax a cluster (first steps chosen on PET-MAD-S v1.6.0, corrected to them), in the DFT code (98 atoms): 910 s on 16 vCPUs (Intel Xeon).", "PBEsol points that relax a cluster, with the search for lower states, in the DFT code, 2 runs (97 to 98 atoms): 1,211 to 1,523 s each on 32 vCPUs (Intel Xeon).", "PBEsol points that relax a cluster, with the search for lower states (first steps chosen on PET-MAD-S v1.6.0, corrected to them), in the DFT code (98 atoms): 708 s on 32 vCPUs (AMD EPYC).", "PBEsol points that relax a cluster, with the search for lower states (first steps chosen on PET-OMat-S v1.0.0, corrected to them), in the DFT code, 2 runs (97 to 98 atoms): 609 to 2,428 s each on 32 vCPUs (AMD EPYC, Intel Xeon).", "r²SCAN+rVV10 points that relax a cluster, with the search for lower states, in the DFT code, 3 runs (97 to 98 atoms): 3,372 to 6,103 s each on 32 vCPUs (Intel Xeon).", "RPBE points that relax a cluster, with the search for lower states, in the DFT code, 2 runs (97 to 98 atoms): 1,665 to 3,313 s each on 32 vCPUs (AMD EPYC).", "PBEsol single points of a cluster lifted off its slab, with the search for lower states, in the DFT code, 2 runs (2 atoms): 34 to 74 s each on 8 vCPUs (Intel Xeon).", "r²SCAN+rVV10 points that relax a cluster, with the search for lower states (first steps chosen on PET-MAD-S v1.6.0, corrected to them), in the DFT code (98 atoms): 2,502 s on 32 vCPUs (Intel Xeon).", "RPBE points that relax a cluster, with the search for lower states (first steps chosen on PET-MAD-S v1.6.0, corrected to them), in the DFT code (98 atoms): 1,815 s on 32 vCPUs (AMD EPYC).", "r²SCAN+rVV10 relaxation of a clean slab (96 atoms): 7,899 s on 16 vCPUs (AMD EPYC).", "PBEsol relaxation of a clean slab, 2 runs (96 atoms): 656 to 846 s each on 16 vCPUs (AMD EPYC).", "test of whether clusters break a slab's bonds, on the learned potential PET-MAD-S v1.6.0 (100 atoms): 170 s on 4 vCPUs (AMD EPYC).", "test of whether clusters break a slab's bonds, on the learned potential PET-OMat-S v1.0.0 (100 atoms): 178 s on 4 vCPUs (Intel Xeon).", "drawing of a cluster's random starts, 14 runs (97 to 102 atoms): 2 to 3 s each on 4 vCPUs (AMD EPYC, Intel Xeon).", "PBEsol points that relax a cluster, in the DFT code (97 atoms): 362 s on 8 vCPUs (AMD EPYC 9755).", "PBEsol points that relax a cluster (first steps chosen on PET-OMat-S v1.0.0, corrected to them), in the DFT code (97 atoms): 296 s on 16 vCPUs (AMD EPYC 9755).", "RPBE relaxation of a clean slab, 2 runs (96 atoms): 694 to 1,090 s each on 16 vCPUs (AMD EPYC).", "PBEsol single point of a clean slab, with the search for lower states, in the DFT code (96 atoms): 674 s on 16 vCPUs (AMD EPYC).", "PBEsol states of a free atom in the DFT code (1 atoms): 14 s on 8 vCPUs (AMD EPYC).", "PBEsol relaxation of a bulk metal in the DFT code (2 atoms): 11 s on 8 vCPUs (AMD EPYC).", "r²SCAN+rVV10 single point of a clean slab, with the search for lower states, in the DFT code (96 atoms): 1,190 s on 32 vCPUs (AMD EPYC).", "r²SCAN+rVV10 states of a free atom in the DFT code (1 atoms): 32 s on 8 vCPUs (AMD EPYC).", "r²SCAN+rVV10 relaxation of a bulk metal in the DFT code (2 atoms): 18 s on 8 vCPUs (AMD EPYC).", "RPBE single point of a clean slab, with the search for lower states, in the DFT code (96 atoms): 895 s on 16 vCPUs (AMD EPYC).", "RPBE states of a free atom in the DFT code (1 atoms): 13 s on 8 vCPUs (AMD EPYC).", "RPBE relaxation of a bulk metal in the DFT code (2 atoms): 11 s on 8 vCPUs (AMD EPYC)."]}